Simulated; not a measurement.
{"material": "Pm-3m PrCd(100) on I4₁/amd In₂S₃(001)", "family": "metals on semiconductors and insulators", "design": {"substrate": "In2S3", "film": "PrCd", "fit": 1}, "method": "One abrupt interface between two stoichiometric slabs in vacuum, at 0 K, with the film strained to the substrate. Indices are on the axes of each space group's standard setting. Each crystal was relaxed beforehand in r²SCAN+rVV10 in VASP. The learned potential PET-MAD ranked its faces and endings, and with D3 chose the arrangement, and but for magnetic metals and some other magnets set the film's thinning and inner displacements and each slab's far face, which DFT holds as they are. r²SCAN+rVV10 in our DFT code (PAW, 480 eV, dipole correction) relaxed up to 6 Å on each side of the interface, and the same atoms of each slab alone, for up to three pairs of endings. The values are those of the pair with the highest work of separation less the cost of its two cuts, which is the potential's less what the bare slabs gain in DFT. Band edges are those of the unstrained bulk crystals in HSE06, plus any spin–orbit shift from r²SCAN in VASP, lined up by the atoms' potentials in each slab's middle, and followed to the interface along any field there.", "check_against_measurements": {"summary": "The barriers were compared with published measurements on 249 pairs, whatever face was measured and with a pair's two barriers related by its measured gap, and were 0.45 eV off for electrons and 0.53 for holes (root mean square), with the largest misses on wide gaps. Their differences between two substrates under one metal beat predicting none, though for electrons only narrowly without the gaps of over 5 eV, but those between two metals on one substrate didn't: they were 0.44 eV off against 0.38, though 70% of those measured at 0.2 eV or more had the right sign. The works were compared with those of 62 pairs, mostly from liquid drops on ceramics or glass and then raised by 28% (the median by which the solid metals' calculated surface energies exceed their liquids' measured surface tensions), and were 0.76 J/m² too high on average, most of all on nitrides, SiC and diamond, and their differences were worse than predicting none (1.04 against 0.54 J/m²). The dipole is unchecked. Where two metals' barriers were calculated to differ by 0.65 eV or more, the measured difference was typically a third of that, so a ranking of metals is the calculation's, and may not hold in real contacts. The 25 electron barriers that were calculated at 0.6 eV or less, with 1.5 eV or more for holes, were 0.5 eV too low on average. About a fifth of the library was added after this comparison: most of its magnets, ordered alloys and semimetals, every crystal of over 24 atoms, and those with Pr, Nd or a noble gas. Eleven electron barriers with those metals, seven of them Cr's, were then 0.77 eV off, or 0.43 without Cr on BN, which was 2.2 eV too low. Three more were stopped unfinished.", "properties": {"electron barrier": {"bar": "missed, with an error in a change of substrate of 0.63 eV, against a bar of 0.40 and 1.31 for predicting no change", "least_change_taken_as_resolved": "0.65 eV"}, "hole barrier": {"bar": "missed, with an error in a change of substrate of 0.80 eV, against a bar of 0.40 and 1.71 for predicting no change", "least_change_taken_as_resolved": "0.8 eV"}}, "failed": {"a barrier's change between two metals on one substrate": "an error of 0.44 eV, against a bar of 0.40 and 0.38 for predicting no change", "work of separation": "an error in a change of 1.04 J/m², against a bar of 0.45 and 0.54 for predicting no change"}}, "known_limit": "Against measurements of liquid metals on crystals with a gap, this method's works of separation did worse than predicting no change. They are those of ideal, clean faces, and can be many times the measured ones, above all on diamond, SiC and nitrides. Our DFT code often warns that a k-mesh, which is shifted off Γ, lacks the crystal's symmetry. For 107 bulk crystals with that warning, the HSE06 gaps were within 0.1 eV of VASP's. Its effect on the slabs is untested.", "warnings": ["The 4f electrons of Pr are held in the core, as for a trivalent atom, by pslibrary's PAW files with an added f projector that was set by agreement with VASP.", "Only those faces of In₂S₃ that have small cells were tried, so it may have one of lower energy.", "Nothing tests how far the two crystals would react in time, or whether this interface could be grown. Other faces, endings or oxygen contents can give very different values."], "caution": "Some of these results are doubtful; see the notes after them.", "substrate": {"formula": "In2S3", "space_group": "I4_1/amd", "lattice_lengths_A": [7.643, 7.643, 32.488], "face": "(001)", "cells_in_the_ending": 1, "outer_planes_before_relaxing": "In₂S₄, In at 1.3 Å, In₂S₄ at 2.8 Å", "on_the_relaxed_bare_face": "each element's outermost atom lies at a depth of 0.0 Å for S and 0.6 Å for In", "hse06_gap_eV": 1.93, "r2scan_rvv10_gap_without_spin_orbit_coupling_eV": 1.45, "spin_orbit_coupling_included": true, "bare_ionisation_energy_eV": 6.74, "bare_electron_affinity_eV": 4.81}, "film": {"formula": "PrCd", "space_group": "Pm-3m", "lattice_lengths_A": [3.85, 3.85, 3.85], "face": "(100)", "cells_in_the_ending": 1, "outer_planes_before_relaxing": "Pr, Cd at 1.9 Å", "on_the_relaxed_bare_face": "each element's outermost atom lies at a depth of 0.0 Å for Pr and 1.9 Å for Cd", "note": "The lattice lengths are the unstrained crystal's, and the bare levels the strained film's.", "bare_work_function_eV": 2.94}, "fit": "4 cells of PrCd(100) on 1 of In₂S₃(001), with [001] along [010], in 58.4 Å² and 84 atoms; the film is strained by −0.7% and −0.7% in the plane and +1.4% along its normal", "values": {"electron_barrier_eV": -0.34, "hole_barrier_eV": 2.27, "work_of_separation_J_per_m2": 2.4, "shortest_distance_across_A": 2.87, "interface_dipole_eV": -1.54}, "standard_errors": {"electron_barrier_eV": 0.34, "hole_barrier_eV": 0.34, "interface_dipole_eV": 0.34}, "definitions": {"electron_barrier_eV": "The substrate's conduction edge less the Fermi level.", "hole_barrier_eV": "The Fermi level less the substrate's valence edge.", "work_of_separation_J_per_m2": "The energy to part the interface into two relaxed slabs, with the film still strained.", "shortest_distance_across_A": "The shortest distance between an atom of the substrate and one of the film.", "interface_dipole_eV": "How far joining raises the film's levels against the substrate's, from where a common vacuum level puts them.", "standard_errors": "Rough allowances for tied endings, a field in a slab, charge in r²SCAN's bands or a semimetal's gap on the k-mesh. They aren't statistical, and leave out the method's own error."}, "search": ["the learned potential PET-MAD, with D3's dispersion, relaxed 32 placings of 2 pairs of endings, and has a work of separation of 2.43 J/m² for this one", "In₂S₃ ends, before relaxing and in one cell of its face, in In₂S₄, In at 1.3 Å, In₂S₄ at 2.8 Å", "PrCd ends, before relaxing and in one cell of its face, in Pr, Cd at 1.9 Å", "the potential has no spin, and was given La in place of Pr"], "other_endings": ["in the same DFT with PrCd ending in Cd, Pr at 1.9 Å, which ranks 1.34 J/m² behind: electron barrier −0.01 eV, hole barrier 1.94 eV, dipole −0.86 eV and work of separation 1.09 J/m², with a bare work function of 3.95 eV for PrCd and Cd–S nearest across (its joined cell's furthest atom, of S, moved 1.17 Å; less sure, for charge in r²SCAN's own bands, a negative barrier and a slab that may have changed form)"], "bonding": "shortest distance across 2.87 Å (Pr–S, the film's atom first); contacts within 1.17 times their covalent radii and 0.7 Å of both atoms' shortest: Pr–S 20.5 per nm² at 2.87–3.11 Å, Pr–In 6.8 per nm² at 3.11–3.16 Å", "structure": {"cell_A": [[7.643, 0.0, 0.0], [0.0, 7.643, 0.0], [0.0, 0.0, 48.0]], "symbols": "S S In In S S In S S In In S S In S S In In S S S S In In S S In S S In In S S In S S In In S S S S In In S S In S S In In S S In S S In In S S Cd Pr Cd Pr Cd Pr Cd Pr Cd Pr Cd Pr Cd Pr Cd Pr Cd Pr Cd Pr Cd Pr Cd Pr", "substrate_atoms": 60, "positions_from_the_learned_potential_A": [[2.12, 3.82, 6.88], [5.52, 3.82, 6.89], [3.82, 5.73, 7.45], [3.82, 1.91, 7.45], [5.58, 7.64, 7.32], [2.06, 7.64, 7.32], [7.64, 3.82, 8.22], [3.82, 5.84, 9.97], [3.82, 1.8, 9.97], [5.81, 0.0, 9.86], [1.83, 7.64, 9.86], [0.0, 1.9, 9.87], [7.64, 5.74, 9.87], [3.82, 3.82, 11.35], [5.8, 0.0, 12.42], [1.84, 0.0, 12.42], [0.0, 1.76, 12.55], [0.0, 5.88, 12.55], [1.74, 3.82, 12.7], [5.9, 3.82, 12.7], [7.64, 2.08, 15.17], [7.64, 5.56, 15.17], [2.06, 3.82, 15.32], [5.58, 3.82, 15.32], [3.82, 5.66, 15.45], [3.82, 1.98, 15.45], [0.0, 0.0, 16.52], [1.96, 3.82, 17.97], [5.68, 3.82, 17.97], [3.82, 5.73, 18.0], [3.82, 1.91, 18.0], [5.68, 7.64, 18.03], [1.96, 7.64, 18.03], [0.0, 3.82, 19.47], [3.82, 5.8, 20.54], [3.82, 1.84, 20.54], [5.58, 0.0, 20.68], [2.06, 0.0, 20.68], [0.0, 1.74, 20.82], [0.0, 5.9, 20.82], [5.9, 7.64, 23.3], [1.74, 7.64, 23.3], [7.64, 2.06, 23.44], [7.64, 5.58, 23.44], [1.84, 3.82, 23.57], [5.8, 3.82, 23.57], [3.82, 0.01, 24.6], [0.01, 2.04, 26.1], [0.01, 5.61, 26.1], [1.95, 3.82, 26.12], [5.72, 3.82, 26.12], [3.83, 5.69, 26.24], [3.83, 1.96, 26.25], [7.62, 0.0, 27.39], [1.74, 3.85, 28.96], [5.92, 3.84, 28.96], [3.82, 5.8, 28.8], [3.82, 1.84, 28.81], [5.99, 0.05, 29.3], [1.65, 0.05, 29.26], [1.92, 1.7, 41.12], [0.01, 3.61, 39.21], [1.92, 1.71, 37.19], [0.01, 3.65, 35.21], [1.87, 1.85, 33.23], [0.01, 2.07, 30.46], [5.74, 1.7, 41.12], [3.83, 3.61, 39.21], [5.74, 1.71, 37.19], [3.83, 3.6, 35.24], [5.79, 1.85, 33.23], [3.83, 3.81, 31.24], [1.92, 5.52, 41.12], [0.01, 7.43, 39.21], [1.92, 5.53, 37.19], [0.01, 7.49, 35.05], [1.8, 5.45, 33.2], [0.01, 5.67, 30.42], [5.74, 5.52, 41.12], [3.83, 7.43, 39.21], [5.74, 5.53, 37.19], [3.83, 7.39, 35.19], [5.86, 5.45, 33.2], [3.83, 7.61, 31.41]], "relaxed_positions_A": [[2.12, 3.82, 6.88], [5.52, 3.82, 6.89], [3.82, 5.73, 7.45], [3.82, 1.91, 7.45], [5.58, 7.64, 7.32], [2.06, 7.64, 7.32], [7.64, 3.82, 8.22], [3.82, 5.84, 9.97], [3.82, 1.8, 9.97], [5.81, 0.0, 9.86], [1.83, 7.64, 9.86], [0.0, 1.9, 9.87], [7.64, 5.74, 9.87], [3.82, 3.82, 11.35], [5.8, 0.0, 12.42], [1.84, 0.0, 12.42], [0.0, 1.76, 12.55], [0.0, 5.88, 12.55], [1.74, 3.82, 12.7], [5.9, 3.82, 12.7], [7.64, 2.08, 15.17], [7.64, 5.56, 15.17], [2.06, 3.82, 15.32], [5.58, 3.82, 15.32], [3.82, 5.66, 15.45], [3.82, 1.98, 15.45], [0.0, 0.0, 16.52], [1.96, 3.82, 17.97], [5.68, 3.82, 17.97], [3.82, 5.73, 18.0], [3.82, 1.91, 18.0], [5.68, 7.64, 18.03], [1.96, 7.64, 18.03], [0.0, 3.82, 19.47], [3.82, 5.8, 20.54], [3.82, 1.84, 20.54], [5.58, 0.0, 20.68], [2.06, 0.0, 20.68], [0.0, 1.74, 20.82], [0.0, 5.9, 20.82], [5.9, 7.64, 23.3], [1.74, 7.64, 23.3], [7.64, 2.06, 23.44], [7.64, 5.58, 23.44], [1.84, 3.82, 23.57], [5.8, 3.82, 23.57], [3.82, -0.02, 24.69], [0.0, 2.02, 26.1], [-0.0, 5.61, 26.1], [1.93, 3.81, 26.15], [5.71, 3.81, 26.15], [3.82, 5.62, 26.34], [3.82, 2.0, 26.33], [7.63, -0.0, 27.44], [1.7, 3.79, 29.07], [5.94, 3.79, 29.07], [3.82, 5.71, 28.91], [3.82, 1.88, 28.89], [5.99, -0.03, 29.29], [1.65, -0.03, 29.28], [1.91, 1.86, 40.96], [-0.0, 3.77, 39.06], [1.91, 1.87, 37.04], [0.0, 3.79, 35.0], [1.86, 1.9, 33.2], [0.0, 1.96, 30.52], [5.73, 1.86, 40.96], [3.82, 3.77, 39.06], [5.74, 1.87, 37.04], [3.82, 3.78, 35.18], [5.79, 1.9, 33.2], [3.82, 3.79, 31.35], [1.91, 5.68, 40.96], [-0.0, 7.6, 39.06], [1.91, 5.69, 37.04], [0.0, 7.6, 34.96], [1.86, 5.67, 33.2], [0.0, 5.62, 30.52], [5.73, 5.68, 40.96], [3.82, 7.6, 39.06], [5.74, 5.69, 37.04], [3.82, 7.6, 35.15], [5.78, 5.68, 33.2], [3.82, 7.62, 31.41]], "largest_force_eV_per_A": 0.016}, "notes_on_the_results": {"warnings": ["The Fermi level has reached r²SCAN's own conduction band, whose carriers hold it back, so the barriers are less sure. The edges are read just behind the relaxed atoms.", "A negative barrier's size isn't reliable, since the edges were corrected after the charge had settled, and the k-mesh misses the band's extremum. It means that there is little or no barrier, and that the other is about the gap.", "The joined cell has rearranged, moving an atom of Pr in PrCd by 2.1 Å, and another search could end elsewhere.", "The crystals have begun to react or mix, and the values include that. These atoms have lost at least half of their shortest bonds to their own crystal, and are bonded to the other: 2 Pr of PrCd (from Cd to S)."]}, "run_times": ["structure search with the learned potential PET-MAD and D3 (84 atoms): 207 s on 16 vCPUs (AMD EPYC).", "r²SCAN+rVV10 potentials and edges of a bulk crystal in our DFT code (40 atoms): 16 s on 16 vCPUs (AMD EPYC).", "HSE06 band edges of a bulk crystal in our DFT code (40 atoms): 16 s on 60 vCPUs (AMD EPYC).", "r²SCAN+rVV10 relaxation of a slab in our DFT code, 3 runs (60 to 84 atoms): 20 to 302 s each on 16 vCPUs (AMD EPYC).", "r²SCAN+rVV10 single point of a slab in our DFT code, 3 runs (60 to 84 atoms): 41 to 116 s each on 16 vCPUs (AMD EPYC, Intel Xeon).", "r²SCAN+rVV10 relaxation of a slab in our DFT code, 2 runs (24 atoms): 55 to 106 s each on 16 vCPUs (AMD EPYC).", "r²SCAN+rVV10 single point of a slab in our DFT code, 2 runs (24 atoms): 47 to 96 s each on 16 vCPUs (AMD EPYC, Intel Xeon)."]}